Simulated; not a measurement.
{"material": "amorphous Si₃₇Al₂₉Sr₂₇Ti₇ oxynitride with 34% N", "family": "silicate, aluminate and oxynitride glasses", "design": {"Al": 29, "Mg": 0, "Sr": 27, "La": 0, "Y": 0, "Sc": 0, "Ta": 0, "Ti": 7, "nitrogen": 34}, "nominal_atomic_percent": {"Si": 15.71, "Al": 12.32, "Sr": 11.47, "Ti": 2.97, "O": 37.97, "N": 19.56}, "method": "One small cell of this glass, which a learned potential quenched from the melt. r²SCAN in the DFT code relaxed the atoms without spin, in a cell whose volume the potential had set, and HSE06 was run on the result. A gap lies between a cell's highest filled and lowest empty levels at Γ, so tail and defect states count. The formation energy is from the elements' crystals and O₂ and N₂ molecules, with no correction. The quench is many orders of magnitude faster than any real melt's, and the glass has no hydrogen or pores, so a deposited film may be denser or lighter. This composition may crystallise, unmix or lose nitrogen when it is really melted.", "check_against_measurements": "None of these values has been checked against measurements.", "atoms_in_the_cell": {"Al": 10, "N": 16, "O": 30, "Si": 13, "Sr": 9, "Ti": 2}, "shows_crystalline_order": false, "formation_energy_ev_per_atom": -2.421, "r2scan_gap_ev": 2.705, "hse06_gap_ev": 3.836, "relaxation": {"converged": true, "steps": 7, "energy_change_ev": -0.145, "largest_force_left_ev_per_angstrom": 0.042}, "structure_from_the_learned_potential": {"cubic_cell_side_angstrom": 10.327, "positions_angstrom": {"Al": [[4.042, 4.635, 5.009], [1.75, 7.866, 2.0], [0.965, 1.395, 5.757], [8.953, 3.025, 6.456], [2.237, 7.409, 9.525], [1.177, 3.538, 3.618], [6.223, 6.729, 4.61], [4.183, 1.821, 5.965], [0.127, 10.326, 1.695], [2.33, 9.782, 7.319]], "N": [[4.139, 0.928, 4.271], [9.682, 9.931, 3.419], [3.024, 1.757, 1.654], [0.188, 6.923, 1.538], [8.376, 1.474, 5.543], [0.336, 2.617, 7.112], [2.652, 1.296, 6.86], [2.073, 8.061, 3.785], [4.94, 8.166, 4.079], [3.023, 3.55, 3.849], [0.317, 2.038, 4.167], [1.994, 2.806, 9.447], [1.544, 4.261, 1.146], [8.021, 1.713, 2.663], [0.002, 4.976, 3.387], [8.85, 4.727, 5.673]], "O": [[7.911, 3.57, 7.831], [5.77, 10.293, 2.36], [4.037, 4.461, 10.143], [7.366, 9.817, 7.305], [3.268, 6.213, 5.408], [9.392, 9.36, 0.632], [7.901, 6.565, 3.841], [8.314, 7.26, 10.243], [2.948, 7.338, 0.818], [5.436, 5.252, 4.095], [6.512, 1.726, 0.368], [9.162, 6.538, 7.7], [6.588, 5.745, 8.897], [5.718, 1.327, 6.712], [5.413, 2.619, 2.622], [0.793, 9.849, 6.022], [3.296, 8.765, 6.151], [9.147, 4.521, 0.934], [5.859, 8.104, 10.037], [6.594, 10.013, 4.798], [6.444, 6.086, 1.316], [2.064, 5.697, 8.975], [6.577, 6.632, 6.309], [10.088, 7.18, 5.136], [0.339, 1.632, 1.034], [4.354, 3.564, 6.336], [3.027, 8.722, 8.65], [0.531, 7.823, 9.376], [1.624, 9.506, 1.47], [1.097, 0.33, 8.556]], "Si": [[0.093, 5.191, 1.66], [1.753, 2.446, 0.849], [3.381, 7.787, 4.842], [6.738, 6.74, 10.193], [6.501, 1.494, 1.975], [3.812, 2.18, 3.072], [5.195, 9.938, 3.95], [1.51, 1.869, 8.102], [9.298, 5.859, 4.494], [2.462, 4.411, 9.913], [9.089, 1.244, 3.918], [7.055, 0.556, 6.138], [9.8, 7.793, 0.272]], "Sr": [[7.6, 8.529, 2.245], [7.417, 4.289, 2.727], [5.53, 3.313, 8.628], [4.189, 5.526, 1.937], [9.482, 9.053, 7.819], [0.888, 5.45, 6.851], [3.887, 9.851, 0.517], [5.424, 8.307, 7.659], [8.782, 2.503, 10.043]], "Ti": [[0.468, 8.789, 4.486], [7.816, 5.542, 7.285]]}}, "structure_relaxed_by_dft": {"cubic_cell_side_angstrom": 10.327, "positions_angstrom": {"Al": [[4.06, 4.646, 5.005], [1.755, 7.863, 1.981], [1.013, 1.436, 5.725], [8.952, 3.031, 6.45], [2.203, 7.413, 9.538], [1.197, 3.558, 3.576], [6.245, 6.743, 4.608], [4.185, 1.844, 5.973], [0.164, 10.312, 1.678], [2.331, 9.78, 7.326]], "N": [[4.151, 0.943, 4.284], [9.745, 9.936, 3.422], [3.03, 1.749, 1.651], [0.203, 6.926, 1.507], [8.381, 1.472, 5.546], [0.361, 2.632, 7.07], [2.655, 1.287, 6.855], [2.059, 8.073, 3.775], [4.932, 8.174, 4.091], [3.043, 3.572, 3.837], [0.329, 2.064, 4.138], [1.953, 2.799, 9.455], [1.534, 4.242, 1.179], [8.027, 1.67, 2.645], [0.029, 5.012, 3.415], [8.825, 4.739, 5.671]], "O": [[7.919, 3.58, 7.841], [5.756, 10.299, 2.366], [3.997, 4.471, 10.108], [7.361, 9.823, 7.318], [3.264, 6.217, 5.381], [9.375, 9.344, 0.666], [7.914, 6.586, 3.81], [8.309, 7.229, 10.255], [2.953, 7.287, 0.819], [5.458, 5.262, 4.104], [6.492, 1.739, 0.372], [9.191, 6.457, 7.756], [6.555, 5.805, 8.867], [5.726, 1.357, 6.712], [5.418, 2.622, 2.626], [0.81, 9.88, 5.986], [3.275, 8.744, 6.159], [9.126, 4.526, 1.001], [5.875, 8.12, 10.106], [6.588, 10.006, 4.822], [6.419, 6.009, 1.291], [1.987, 5.694, 8.992], [6.645, 6.676, 6.294], [10.049, 7.205, 5.18], [0.332, 1.616, 1.017], [4.343, 3.593, 6.353], [3.029, 8.712, 8.667], [0.505, 7.871, 9.351], [1.649, 9.486, 1.403], [1.077, 0.316, 8.52]], "Si": [[0.084, 5.21, 1.681], [1.743, 2.419, 0.854], [3.372, 7.789, 4.84], [6.717, 6.729, 10.208], [6.497, 1.5, 1.973], [3.813, 2.183, 3.07], [5.202, 9.945, 3.966], [1.499, 1.859, 8.095], [9.288, 5.877, 4.506], [2.418, 4.416, 9.923], [9.097, 1.251, 3.922], [7.049, 0.563, 6.151], [9.785, 7.79, 0.256]], "Sr": [[7.608, 8.569, 2.214], [7.426, 4.273, 2.792], [5.525, 3.338, 8.628], [4.172, 5.441, 1.928], [9.466, 9.0, 7.709], [0.897, 5.391, 6.832], [3.931, 9.802, 0.541], [5.441, 8.254, 7.695], [8.791, 2.54, 10.072]], "Ti": [[0.481, 8.797, 4.495], [7.822, 5.534, 7.295]]}}, "run_times": ["a learned potential's quench at 7 K/ps in LAMMPS, 4 melts to a run, 4 runs (400 to 403 atoms): 4,272 to 4,483 s each on 4 vCPUs (AMD EPYC).", "a learned potential's quench of 6 small cells in LAMMPS (80 atoms): 186 s on 4 vCPUs (Intel Xeon).", "r²SCAN relaxation, 6 runs (78 to 83 atoms): 29 to 74 s each on 16 vCPUs (AMD EPYC, Intel Xeon).", "r²SCAN single point, 6 runs (78 to 83 atoms): 7 to 9 s each on 16 vCPUs (AMD EPYC, Intel Xeon).", "HSE06 single point, 6 runs (78 to 83 atoms): 12 to 31 s each on 16 vCPUs (AMD EPYC, Intel Xeon)."]}